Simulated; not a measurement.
{"subject": "Diffusion of Ge along the (10-12)[1-210] symmetric tilt boundary of Ru (hcp)", "series": ["Solutes and the host's own atoms diffusing along the (10-12)[1-210] symmetric tilt boundary of Ru (hcp), in which the moving element changes", "Diffusion of Ge along grain boundaries of Ru (hcp), in which the boundary changes", "Diffusion of Ge along the (10-12)[1-210] symmetric tilt boundary of metals, in which the host changes"], "method": "Plane-wave PAW r²SCAN, at a cutoff of 450 eV, with no spin–orbit coupling, zero-point energy, tunnelling or entropy. The periodic cell has 128 sites and one defect, 8.3 Å from its images. Its size is fixed, as are the atoms at its second boundary, 12.7 Å away. The perfect crystal's cell has 96 sites, and meshes that are about as dense. A learned potential proposed the defect's forms and the hops between them, some of several atoms at once, within about 4.5 Å of the boundary. An optimiser of ours then relaxed on r²SCAN's forces the forms that might be lowest, and the forms and saddles of the lowest routes, aiming at 0.03 eV/Å, on 6 k-points and with a Gaussian smearing of 0.25 eV. Those runs had no spin. It passed by those of the host's hops that the potential, corrected by the case's DFT results, put about 0.3 eV or more under their route's top. Hops in which atoms pass from site to site in a ring round the cell were left out. Each relaxed hop was traced from end to end, in steps that move no atom by more than about 1 Å, so a short one may have no points but its ends and its top. No frequencies were calculated. Each energy is a single point on 36 k-points, with a search for lower electronic states, extrapolated from a smearing of 0.15 eV. There the program solves a few k-points and interpolates to the rest, and the search's trials take a coarser mesh. The other methods are such single points on r²SCAN's deciding structures, on 36 k-points, scaled to their own volume of Ru: PBEsol (360 eV, lengths × 0.9954) and RPBE (360 eV, lengths × 1.0116). Lengths, charges and moments are r²SCAN's. A route is a chain of hops that carries Ge on without end, at least partly along the named direction, and its migration barrier is its highest point over that defect's lowest form. A guest and its vacancy or extra atom travel together, within about half the cell's width, so routes on which they part are left out. Each activation energy counts from the lowest state in its own cell, so where the boundary binds the mover it can have a higher one than the crystal and still carry more. An activation energy adds the cost of forming that defect from the lowest state of Ge in the same cell, with the host's atoms taken from or given to the perfect crystal.", "known_errors": "In random cases without a gap, a second search, twice as hard and on another potential, changed the easiest direction's value by 0.03 eV on average (2% of the mean value), and by over 0.1 eV in 4 of 32, and the other direction's by 0.02 eV on average (1% of the mean value), and by over 0.1 eV in 3 of 32. In tests, mostly of metals' grain boundaries, a new search in a cell of about twice the area changed the easiest direction's value by 0.15 eV on average (8% of the mean value), and by over 0.1 eV in 7 of 12, and the other direction's by 0.13 eV on average (6% of the mean value), and by over 0.1 eV in 3 of 11. One ordered boundary or interface at 0 K isn't a real one, which is more disordered and has many routes.", "lab_check": "This sort missed its lab check, of activation energies in metals. Differences between guests in one metal were off by 0.41 eV, or 148% of their measured size. Differences between metals' self-diffusion were off by 0.50 eV, or 54% of their measured size. Most guests' measurements are of the triple product, which includes segregation, and were compared with the route's top over the guest in the perfect crystal. The median of three of our higher-energy boundaries stood for a polycrystal. Each was taken in its easiest direction, though a real polycrystal needs the harder ones too.", "clean_boundary": {"method": "r²SCAN", "crystal": "hcp", "disorientation_deg": 84.59, "energy_J_m2": 0.97, "excess_volume_A": 0.09, "work_of_separation_J_m2": 5.69, "roomiest_hole_radius_A": 1.89, "roomiest_hole_radius_in_the_bulk_A": 1.89, "repeat_in_coincidence_cells": 1, "found_by": "A search of 2,447 trials on interatomic potentials, ranked by the learned PET-MAD, varied the grains' slide, the boundary's number of atoms and its repeat, at the crystal's composition. r²SCAN relaxed the lowest candidates, and this is the lowest of those that ended soundly, or the simplest that ties with it."}, "doubts": ["Some of these results are doubtful; see the notes after them."], "in_the_perfect_crystal": [{"defect": "Ge on a site", "searched": {"PET-MAD": {"starts": 5, "forms": 1}, "r²SCAN": {"forms": 1}}, "forms": [{"form": "A", "Ge": {"neighbours_A": {"Ru": [2.66, 2.66, 2.66, 2.66, 2.66, 2.67, 2.73, 2.73, 2.73, 2.73, 2.73, 2.73]}, "next_atom_beyond_those_A": 3.78, "Voronoi_volume_A3": 13.9, "from_the_nearest_Ru_site_A": 0.0, "Bader_charge_e": 0.19}, "over_the_lowest_form_eV": {"r²SCAN": 0.0}}], "lowest_form_over_the_lowest_state_of_Ge_here_eV": {"r²SCAN": 0.0, "PBEsol": 0.0, "RPBE": 0.0}}, {"defect": "Ge in place of Ru, with one Ru vacancy", "searched": {"PET-MAD": {"starts": 40, "forms": 9, "paths": 29}, "r²SCAN": {"forms": 2, "paths": 3, "further_tops_looked_at": 1}}, "forms": [{"form": "A", "Ge": {"neighbours_A": {"Ru": [2.61, 2.61, 2.65, 2.65, 2.7, 2.72, 2.72, 2.73, 2.73, 2.78, 2.78]}, "next_atom_beyond_those_A": 3.72, "Voronoi_volume_A3": 15.1, "from_the_nearest_Ru_site_A": 0.09, "Bader_charge_e": 0.16}, "emptiest_Ru_site_before_it_was_emptied": {"neighbours_A": {"Ru": [2.64, 2.64, 2.64, 2.64, 2.64, 2.64, 2.7, 2.7, 2.7, 2.7, 2.7, 2.7]}, "next_atom_beyond_those_A": 3.78, "Voronoi_volume_A3": 13.5}, "nearest_atom_to_that_site_now_A": 2.55, "Ge_to_that_A": 2.55, "over_the_lowest_form_eV": {"r²SCAN": 0.0}}, {"form": "B", "Ge": {"neighbours_A": {"Ru": [2.64, 2.64, 2.66, 2.66, 2.66, 2.69, 2.69, 2.73, 2.74, 2.77, 2.81]}, "next_atom_beyond_those_A": 3.73, "Voronoi_volume_A3": 15.0, "from_the_nearest_Ru_site_A": 0.07, "Bader_charge_e": 0.14}, "emptiest_Ru_site_before_it_was_emptied": {"neighbours_A": {"Ru": [2.64, 2.64, 2.64, 2.64, 2.64, 2.64, 2.7, 2.7, 2.7, 2.7, 2.7, 2.7]}, "next_atom_beyond_those_A": 3.78, "Voronoi_volume_A3": 13.5}, "nearest_atom_to_that_site_now_A": 2.61, "Ge_to_that_A": 2.64, "over_the_lowest_form_eV": {"r²SCAN": 0.09}}], "lowest_form_over_the_lowest_state_of_Ge_here_eV": {"r²SCAN": 2.39, "PBEsol": 2.6, "RPBE": 2.25}, "main_hops": [{"hop": 1, "between_forms": ["A", "A"], "atoms_that_move_A": [["Ge", 2.46]], "Ge_at_the_top": {"neighbours_A": {"Ru": [2.41, 2.41, 2.41, 2.41]}, "next_atom_beyond_those_A": 3.0, "Voronoi_volume_A3": 17.2, "Bader_charge_e": 0.35}, "top_over_its_two_ends_eV": {"r²SCAN": [0.6, 0.6]}, "top_over_the_lowest_form_eV": {"r²SCAN": 0.6}}, {"hop": 2, "between_forms": ["A", "A"], "atoms_that_move_A": [["Ru", 2.68]], "Ru_at_the_top": {"neighbours_A": {"Ge": [2.4], "Ru": [2.42, 2.51, 2.53, 2.78, 2.79, 2.89, 2.89]}, "next_atom_beyond_those_A": 3.45, "Voronoi_volume_A3": 16.9, "Bader_charge_e": -0.01}, "top_over_its_two_ends_eV": {"r²SCAN": [2.06, 2.06]}, "top_over_the_lowest_form_eV": {"r²SCAN": 2.06}}], "lowest_route_in_any_direction": {"hops_in_a_repeat": 5, "repeat_A": 2.7, "highest_hop": 2, "migration_barrier_eV": {"r²SCAN": 2.06, "PBEsol": 2.14, "RPBE": 1.91}}}, {"defect": "Ge as an interstitial, or on a site beside an interstitial Ru atom", "not_calculated": "The learned potential put this defect's forms, and any routes that it found, over 1 eV above another's."}], "at_the_boundary": [{"defect": "Ge on a site", "searched": {"PET-MAD": {"starts": 22, "forms": 6}, "r²SCAN": {"forms": 1}}, "forms": [{"form": "A", "Ge": {"height_A": 0.0, "neighbours_A": {"Ru": [2.54, 2.54, 2.54, 2.54, 2.6, 2.6, 2.6, 2.61, 2.66, 2.78, 2.78]}, "next_atom_beyond_those_A": 3.52, "Voronoi_volume_A3": 13.0, "from_the_nearest_Ru_site_A": 0.07, "Bader_charge_e": 0.21}, "over_the_lowest_form_eV": {"r²SCAN": 0.0}}], "lowest_form_over_the_lowest_state_of_Ge_here_eV": {"r²SCAN": 0.0, "PBEsol": 0.0, "RPBE": 0.0}}, {"defect": "Ge in place of Ru, with one Ru vacancy", "searched": {"PET-MAD": {"starts": 122, "forms": 97, "paths": 280}, "r²SCAN": {"forms": 13, "paths": 12, "further_tops_looked_at": 1}}, "forms": [{"form": "A", "Ge": {"height_A": 0.0, "neighbours_A": {"Ru": [2.5, 2.5, 2.55, 2.55, 2.57, 2.57, 2.61, 2.61, 2.67, 2.85]}, "next_atom_beyond_those_A": 3.48, "Voronoi_volume_A3": 13.5, "from_the_nearest_Ru_site_A": 0.1, "Bader_charge_e": 0.17}, "emptiest_Ru_site_before_it_was_emptied": {"height_A": 0.0, "neighbours_A": {"Ru": [2.53, 2.53, 2.53, 2.53, 2.59, 2.64, 2.64, 2.64, 2.64, 2.7, 2.7]}, "next_atom_beyond_those_A": 3.55, "Voronoi_volume_A3": 12.9}, "nearest_atom_to_that_site_now_A": 2.41, "Ge_to_that_A": 2.66, "over_the_lowest_form_eV": {"r²SCAN": 0.0}}, {"form": "B", "Ge": {"height_A": 1.84, "neighbours_A": {"Ru": [2.48, 2.55, 2.6, 2.67, 2.7, 2.7, 2.77, 2.8, 2.83, 2.91, 2.98]}, "next_atom_beyond_those_A": 3.65, "Voronoi_volume_A3": 15.2, "from_the_nearest_Ru_site_A": 0.16, "Bader_charge_e": 0.16}, "emptiest_Ru_site_before_it_was_emptied": {"height_A": 0.0, "neighbours_A": {"Ru": [2.53, 2.53, 2.53, 2.53, 2.59, 2.64, 2.64, 2.64, 2.64, 2.7, 2.7]}, "next_atom_beyond_those_A": 3.55, "Voronoi_volume_A3": 12.9}, "nearest_atom_to_that_site_now_A": 2.38, "Ge_to_that_A": 2.38, "over_the_lowest_form_eV": {"r²SCAN": 0.78}}, {"form": "C", "Ge": {"height_A": 2.01, "neighbours_A": {"Ru": [2.45, 2.54, 2.54, 2.54, 2.55, 2.66, 2.7, 2.73, 2.98, 3.03, 3.07]}, "next_atom_beyond_those_A": 3.57, "Voronoi_volume_A3": 14.3, "from_the_nearest_Ru_site_A": 0.08, "Bader_charge_e": 0.16}, "emptiest_Ru_site_before_it_was_emptied": {"height_A": 1.95, "neighbours_A": {"Ru": [2.53, 2.53, 2.59, 2.6, 2.6, 2.67, 2.67, 2.7, 2.7, 2.81, 2.93, 2.93]}, "next_atom_beyond_those_A": 3.66, "Voronoi_volume_A3": 13.6}, "nearest_atom_to_that_site_now_A": 2.35, "Ge_to_that_A": 2.73, "over_the_lowest_form_eV": {"r²SCAN": 0.98}}, {"form": "D", "Ge": {"height_A": 1.34, "neighbours_A": {"Ru": [2.5, 2.56, 2.63, 2.65, 2.71, 2.72, 2.78, 2.8, 2.85, 2.86, 2.86]}, "next_atom_beyond_those_A": 3.53, "Voronoi_volume_A3": 15.2, "from_the_nearest_Ru_site_A": 0.42, "Bader_charge_e": 0.16}, "emptiest_Ru_site_before_it_was_emptied": {"height_A": 2.92, "neighbours_A": {"Ru": [2.6, 2.6, 2.63, 2.63, 2.63, 2.65, 2.65, 2.7, 2.7, 2.74, 2.74, 2.94]}, "next_atom_beyond_those_A": 3.77, "Voronoi_volume_A3": 13.6}, "nearest_atom_to_that_site_now_A": 2.29, "Ge_to_that_A": 2.35, "over_the_lowest_form_eV": {"r²SCAN": 1.25}}, {"form": "E", "Ge": {"height_A": 2.98, "neighbours_A": {"Ru": [2.48, 2.53, 2.53, 2.58, 2.58, 2.62, 2.63, 2.75, 2.83, 2.9]}, "next_atom_beyond_those_A": 3.32, "Voronoi_volume_A3": 14.8, "from_the_nearest_Ru_site_A": 0.26, "Bader_charge_e": 0.2}, "emptiest_Ru_site_before_it_was_emptied": {"height_A": 1.31, "neighbours_A": {"Ru": [2.62, 2.64, 2.64, 2.65, 2.65, 2.67, 2.67, 2.7, 2.7, 2.71, 2.71, 2.81]}, "next_atom_beyond_those_A": 3.66, "Voronoi_volume_A3": 13.6}, "nearest_atom_to_that_site_now_A": 2.34, "Ge_to_that_A": 2.5, "over_the_lowest_form_eV": {"r²SCAN": 1.31}}, {"form": "F", "Ge": {"height_A": 1.27, "neighbours_A": {"Ru": [2.52, 2.57, 2.57, 2.63, 2.65, 2.67, 2.71, 2.76, 2.81, 2.82, 3.1]}, "next_atom_beyond_those_A": 3.42, "Voronoi_volume_A3": 14.6, "from_the_nearest_Ru_site_A": 0.18, "Bader_charge_e": 0.14}, "emptiest_Ru_site_before_it_was_emptied": {"height_A": 1.31, "neighbours_A": {"Ru": [2.62, 2.64, 2.64, 2.65, 2.65, 2.67, 2.67, 2.7, 2.7, 2.71, 2.71, 2.81]}, "next_atom_beyond_those_A": 3.66, "Voronoi_volume_A3": 13.6}, "nearest_atom_to_that_site_now_A": 2.44, "Ge_to_that_A": 2.68, "over_the_lowest_form_eV": {"r²SCAN": 1.33}}], "lowest_form_over_the_lowest_state_of_Ge_here_eV": {"r²SCAN": 1.13, "PBEsol": 1.27, "RPBE": 1.09}, "main_hops": [{"hop": 1, "between_forms": ["D", "E"], "atoms_that_move_A": [["Ge", 2.23]], "Ge_at_the_top": {"height_A": 2.12, "neighbours_A": {"Ru": [2.36, 2.38, 2.48, 2.5, 2.73]}, "next_atom_beyond_those_A": 2.97, "Voronoi_volume_A3": 16.6, "Bader_charge_e": 0.31}, "top_over_its_two_ends_eV": {"r²SCAN": [0.5, 0.44]}, "top_over_the_lowest_form_eV": {"r²SCAN": 1.75}}, {"hop": 2, "between_forms": ["C", "C"], "atoms_that_move_A": [["Ge", 2.75]], "Ge_at_the_top": {"height_A": 2.09, "neighbours_A": {"Ru": [2.3, 2.31, 2.36]}, "next_atom_beyond_those_A": 2.77, "Voronoi_volume_A3": 17.1, "Bader_charge_e": 0.36}, "top_over_its_two_ends_eV": {"r²SCAN": [0.98, 0.98]}, "top_over_the_lowest_form_eV": {"r²SCAN": 1.96}}, {"hop": 3, "between_forms": ["C", "B"], "atoms_that_move_A": [["Ru", 2.23]], "Ru_at_the_top": {"height_A": 1.0, "neighbours_A": {"Ge": [2.39], "Ru": [2.49, 2.53, 2.58, 2.84, 2.94, 2.97, 2.99]}, "next_atom_beyond_those_A": 3.16, "Voronoi_volume_A3": 16.9, "Bader_charge_e": -0.04}, "top_over_its_two_ends_eV": {"r²SCAN": [1.29, 1.5]}, "top_over_the_lowest_form_eV": {"r²SCAN": 2.27}}, {"hop": 4, "between_forms": ["D", "F"], "atoms_that_move_A": [["Ru", 2.35]], "Ru_at_the_top": {"height_A": 2.13, "neighbours_A": {"Ge": [2.4], "Ru": [2.5, 2.51, 2.55, 2.69, 2.93, 2.94]}, "next_atom_beyond_those_A": 3.16, "Voronoi_volume_A3": 16.8, "Bader_charge_e": -0.04}, "top_over_its_two_ends_eV": {"r²SCAN": [1.53, 1.45]}, "top_over_the_lowest_form_eV": {"r²SCAN": 2.78}}], "lowest_route_along_[1-210]": {"hops_in_a_repeat": 8, "repeat_A": {"[1-210]": 2.7, "[10-1-1]": 0.0}, "highest_hop": 3, "migration_barrier_eV": {"r²SCAN": 2.27, "PBEsol": 2.34, "RPBE": 2.07}}, "lowest_route_along_[10-1-1]": {"hops_in_a_repeat": 13, "repeat_A": {"[1-210]": 0.0, "[10-1-1]": 6.33}, "highest_hop": 4, "migration_barrier_eV": {"r²SCAN": 2.78, "PBEsol": 2.85, "RPBE": 2.54}}}, {"defect": "Ge as an interstitial, or on a site beside an interstitial Ru atom", "searched": {"PET-MAD": {"starts": 142, "forms": 38, "paths": 764}, "r²SCAN": {"forms": 17, "paths": 14, "further_tops_looked_at": 26}}, "forms": [{"form": "A", "Ge": {"height_A": 1.04, "neighbours_A": {"Ru": [2.24, 2.27, 2.27, 2.34, 2.48, 2.48]}, "next_atom_beyond_those_A": 2.97, "Voronoi_volume_A3": 12.5, "from_the_nearest_Ru_site_A": 1.71, "Bader_charge_e": 0.35}, "over_the_lowest_form_eV": {"r²SCAN": 0.0}}, {"form": "B", "Ge": {"height_A": 2.02, "neighbours_A": {"Ru": [2.24, 2.3, 2.3, 2.31, 2.48, 2.48]}, "next_atom_beyond_those_A": 2.9, "Voronoi_volume_A3": 12.4, "from_the_nearest_Ru_site_A": 1.23, "Bader_charge_e": 0.3}, "host_atoms_well_off_their_sites": 1, "over_the_lowest_form_eV": {"r²SCAN": 0.62}}, {"form": "C", "Ge": {"height_A": 2.05, "neighbours_A": {"Ru": [2.52, 2.57, 2.57, 2.58, 2.62, 2.64, 2.7, 2.72, 2.74, 2.83]}, "next_atom_beyond_those_A": 3.19, "Voronoi_volume_A3": 14.3, "from_the_nearest_Ru_site_A": 0.12, "Bader_charge_e": 0.21}, "Ru_atom_farthest_off_a_site": {"height_A": 0.68, "neighbours_A": {"Ru": [2.25, 2.26, 2.31, 2.47, 2.67, 2.69, 2.73, 2.77]}, "next_atom_beyond_those_A": 3.0, "Voronoi_volume_A3": 13.0, "from_the_nearest_Ru_site_A": 1.44}, "Ge_to_that_A": 3.47, "host_atoms_well_off_their_sites": 2, "over_the_lowest_form_eV": {"r²SCAN": 0.96}}, {"form": "D", "Ge": {"height_A": 1.41, "neighbours_A": {"Ru": [2.65, 2.65, 2.66, 2.67, 2.69, 2.69, 2.7, 2.7, 2.75, 2.82, 2.86, 2.92]}, "next_atom_beyond_those_A": 3.52, "Voronoi_volume_A3": 14.5, "from_the_nearest_Ru_site_A": 0.11, "Bader_charge_e": 0.19}, "Ru_atom_farthest_off_a_site": {"height_A": 0.62, "neighbours_A": {"Ru": [2.25, 2.27, 2.31, 2.47, 2.72, 2.76, 2.78, 2.78]}, "next_atom_beyond_those_A": 2.97, "Voronoi_volume_A3": 13.2, "from_the_nearest_Ru_site_A": 1.5}, "Ge_to_that_A": 3.52, "host_atoms_well_off_their_sites": 2, "over_the_lowest_form_eV": {"r²SCAN": 1.27}}, {"form": "E", "Ge": {"height_A": 1.13, "neighbours_A": {"Ru": [2.6, 2.61, 2.63, 2.63, 2.64, 2.67, 2.67, 2.71, 2.71, 2.92, 3.04, 3.04]}, "next_atom_beyond_those_A": 3.5, "Voronoi_volume_A3": 14.4, "from_the_nearest_Ru_site_A": 0.38, "Bader_charge_e": 0.17}, "Ru_atom_farthest_off_a_site": {"height_A": 3.77, "neighbours_A": {"Ru": [2.26, 2.26, 2.32, 2.48, 2.66, 2.66, 2.72, 2.72]}, "next_atom_beyond_those_A": 2.9, "Voronoi_volume_A3": 12.8, "from_the_nearest_Ru_site_A": 1.39}, "Ge_to_that_A": 5.76, "host_atoms_well_off_their_sites": 3, "over_the_lowest_form_eV": {"r²SCAN": 1.42}}], "lowest_form_over_the_lowest_state_of_Ge_here_eV": {"r²SCAN": 3.35, "PBEsol": 3.57, "RPBE": 3.14}, "main_hops": [{"hop": 1, "between_forms": ["A", "A"], "atoms_that_move_A": [["Ge", 2.7]], "Ge_at_the_top": {"height_A": 1.21, "neighbours_A": {"Ru": [2.15, 2.19, 2.44, 2.44, 2.48, 2.48]}, "next_atom_beyond_those_A": 2.82, "Voronoi_volume_A3": 12.3, "Bader_charge_e": 0.32}, "top_over_its_two_ends_eV": {"r²SCAN": [0.94, 0.94]}, "top_over_the_lowest_form_eV": {"r²SCAN": 0.94}}, {"hop": 2, "between_forms": ["C", "B"], "atoms_that_move_A": [["Ru", 2.96], ["Ge", 1.18]], "Ge_at_the_top": {"height_A": 2.06, "neighbours_A": {"Ru": [2.55, 2.57, 2.59, 2.6, 2.63, 2.63, 2.64, 2.64, 2.79, 2.87, 2.88, 3.16]}, "next_atom_beyond_those_A": 3.54, "Voronoi_volume_A3": 13.9, "Bader_charge_e": 0.2}, "top_over_its_two_ends_eV": {"r²SCAN": [1.14, 1.48]}, "top_over_the_lowest_form_eV": {"r²SCAN": 2.1}}, {"hop": 3, "between_forms": ["E", "D"], "atoms_that_move_A": [["Ru", 1.82], ["Ru", 1.81], ["Ru", 1.35], ["Ru", 1.21], ["Ru", 1.08]], "Ru_at_the_top": {"height_A": 2.06, "neighbours_A": {"Ru": [2.27, 2.29, 2.3]}, "next_atom_beyond_those_A": 2.55, "Voronoi_volume_A3": 13.1, "Bader_charge_e": -0.0}, "top_over_its_two_ends_eV": {"r²SCAN": [0.95, 1.1]}, "top_over_the_lowest_form_eV": {"r²SCAN": 2.37}}], "lowest_route_along_[1-210]": {"hops_in_a_repeat": 1, "repeat_A": {"[1-210]": 2.7, "[10-1-1]": 0.0}, "highest_hop": 1, "migration_barrier_eV": {"r²SCAN": 0.94, "PBEsol": 0.93, "RPBE": 0.87}}, "lowest_route_along_[10-1-1]": {"highest_hop": 3, "migration_barrier_eV": {"r²SCAN": 2.37, "PBEsol": 2.46, "RPBE": 2.16}}}], "result": {"in the perfect crystal": {"carried_in_r²SCAN_by": "Ge in place of Ru, with one Ru vacancy", "activation_energy_eV": {"r²SCAN": 4.45, "PBEsol": 4.74, "RPBE": 4.16}}, "along [1-210]": {"carried_in_r²SCAN_by": "Ge in place of Ru, with one Ru vacancy", "activation_energy_eV": {"r²SCAN": 3.41, "PBEsol": 3.61, "RPBE": 3.16}}, "along [10-1-1]": {"carried_in_r²SCAN_by": "Ge in place of Ru, with one Ru vacancy", "activation_energy_eV": {"r²SCAN": 3.91, "PBEsol": 4.12, "RPBE": 3.63}}, "segregation_energy_eV_negative_if_bound": {"r²SCAN": -0.83, "PBEsol": -0.85, "RPBE": -0.75}, "easiest_top_over_the_lowest_state_in_the_perfect_crystal_eV": {"r²SCAN": 2.58, "PBEsol": 2.76, "RPBE": 2.41}, "easiest_direction_less_the_perfect_crystal_eV": {"r²SCAN": -1.05, "PBEsol": -1.14, "RPBE": -1.0}, "agreement": "The methods agree on the sign. In r²SCAN, PBEsol and RPBE the activation energy is lower along the boundary. They span 0.14 eV, or 12% of the largest.", "with_the_segregation_energy_counted": {"about": "That difference plus the segregation energy is the change in the activation energy of the flux of Ge, while it's dilute and in equilibrium with the perfect crystal. A strongly bound one soon fills its sites, and then gains less.", "easiest_direction_less_the_perfect_crystal_eV": {"r²SCAN": -1.87, "PBEsol": -1.98, "RPBE": -1.75}, "agreement": "The methods agree on the sign. In r²SCAN, PBEsol and RPBE that flux has a lower activation energy along the boundary. They span 0.23 eV, or 12% of the largest."}, "log10_rates": {"about": "The common logarithm of (kT/h) exp(−E/kT), per second, with that activation energy as E. The prefactor is assumed, and entropies and correlation are left out, so it may be off by a few powers of ten.", "at_100_C": {"easiest direction": {"r²SCAN": -33.2, "PBEsol": -35.9, "RPBE": -29.8, "spread": 6.1}, "perfect crystal": {"r²SCAN": -47.2, "PBEsol": -51.1, "RPBE": -43.3, "spread": 7.8}}, "at_400_C": {"easiest direction": {"r²SCAN": -12.4, "PBEsol": -13.9, "RPBE": -10.5, "spread": 3.4}, "perfect crystal": {"r²SCAN": -20.2, "PBEsol": -22.3, "RPBE": -18.0, "spread": 4.3}}}}, "structures": {"of": "Ge in place of Ru, with one Ru vacancy, at the boundary, relaxed in r²SCAN", "cell_A": [[5.4082, 6.3328, 0.0], [-5.4082, 6.3328, 0.0], [0.0, 0.0, 25.3881]], "boundary_at_z_A": 12.69, "symbols": "Ru Ru Ru Ru Ru Ru Ru Ru Ru Ru Ru Ru Ru Ru Ru Ru Ru Ru Ru Ru Ru Ru Ru Ru Ru Ru Ru Ru Ru Ru Ru Ru Ru Ru Ru Ru Ru Ru Ru Ru Ru Ru Ru Ru Ru Ru Ru Ru Ru Ru Ru Ru Ru Ru Ru Ru Ru Ru Ru Ru Ru Ru Ru Ru Ru Ru Ru Ru Ru Ru Ru Ru Ru Ru Ru Ru Ru Ru Ru Ru Ru Ru Ru Ru Ru Ru Ru Ru Ru Ru Ru Ru Ru Ru Ru Ru Ru Ru Ru Ru Ru Ru Ru Ru Ru Ru Ru Ru Ru Ru Ru Ru Ru Ru Ru Ru Ru Ru Ru Ru Ru Ru Ru Ru Ru Ru Ge", "lowest_form_A": [[-2.7, 10.18, 0.0], [-2.7, 7.59, 0.0], [-1.35, 12.03, 1.31], [-1.35, 9.3, 1.95], [-1.35, 9.3, 23.44], [-1.35, 12.03, 24.08], [0.0, 3.85, 0.0], [0.0, 1.26, 0.0], [1.35, 5.7, 1.31], [1.35, 2.97, 1.95], [1.35, 2.97, 23.44], [1.35, 5.7, 24.08], [0.0, 10.18, 0.0], [0.0, 7.59, 0.0], [1.35, 12.03, 1.31], [1.35, 9.3, 1.95], [1.35, 9.3, 23.44], [1.35, 12.03, 24.08], [2.7, 10.18, 0.0], [2.7, 7.59, 0.0], [4.06, 12.03, 1.31], [4.06, 9.3, 1.95], [4.06, 9.3, 23.44], [4.06, 12.03, 24.08], [-2.7, 7.3, 2.94], [-2.7, 11.05, 3.46], [-1.35, 9.06, 4.54], [-1.35, 6.48, 5.04], [-2.7, 10.79, 6.11], [-2.7, 8.2, 6.65], [-1.36, 12.52, 7.7], [-1.35, 9.93, 8.19], [-2.71, 7.93, 9.3], [-2.69, 11.68, 9.84], [-1.35, 9.69, 10.78], [-1.34, 6.98, 11.38], [-2.72, 11.4, 12.7], [-1.34, 6.98, 14.01], [-1.35, 9.69, 14.6], [-2.69, 11.68, 15.54], [-2.71, 7.93, 16.08], [-1.35, 9.93, 17.2], [-1.36, 12.52, 17.69], [-2.7, 8.2, 18.74], [-2.7, 10.79, 19.27], [-1.35, 6.48, 20.34], [-1.35, 9.06, 20.84], [-2.7, 11.05, 21.93], [-2.7, 7.3, 22.45], [0.0, 0.97, 2.94], [0.0, 4.72, 3.46], [1.35, 2.73, 4.55], [1.35, 0.14, 5.05], [-0.0, 4.45, 6.12], [-0.0, 1.86, 6.66], [1.36, 6.18, 7.71], [1.35, 3.6, 8.22], [0.0, 1.6, 9.32], [-0.01, 5.34, 9.84], [1.31, 3.35, 10.82], [1.34, 0.63, 11.38], [0.0, 4.97, 12.68], [1.34, 0.63, 14.0], [1.31, 3.36, 14.57], [-0.01, 5.35, 15.55], [0.0, 1.6, 16.07], [1.35, 3.6, 17.16], [1.36, 6.18, 17.68], [-0.0, 1.86, 18.73], [-0.0, 4.45, 19.27], [1.35, 0.14, 20.34], [1.35, 2.73, 20.84], [0.0, 4.72, 21.92], [0.0, 0.97, 22.45], [0.0, 7.3, 2.94], [0.0, 11.05, 3.46], [1.35, 9.07, 4.54], [1.35, 6.48, 5.05], [-0.0, 10.8, 6.1], [0.0, 8.19, 6.65], [1.36, 12.52, 7.69], [1.35, 9.92, 8.18], [-0.01, 7.92, 9.27], [-0.0, 11.7, 9.81], [1.35, 9.71, 10.73], [1.35, 6.96, 11.39], [0.1, 8.82, 12.69], [-0.02, 11.42, 12.69], [1.35, 6.96, 14.0], [1.35, 9.71, 14.66], [-0.0, 11.7, 15.58], [-0.01, 7.92, 16.11], [1.35, 9.92, 17.21], [1.36, 12.52, 17.7], [0.0, 8.19, 18.74], [-0.0, 10.8, 19.29], [1.35, 6.48, 20.34], [1.35, 9.07, 20.85], [-0.0, 11.05, 21.93], [0.0, 7.3, 22.45], [2.7, 7.3, 2.94], [2.7, 11.05, 3.46], [4.06, 9.06, 4.55], [4.05, 6.48, 5.04], [2.71, 10.79, 6.1], [2.71, 8.19, 6.65], [4.06, 12.51, 7.7], [4.06, 9.93, 8.23], [2.71, 7.92, 9.28], [2.71, 11.69, 9.83], [4.11, 9.67, 10.85], [4.07, 7.01, 11.4], [2.65, 8.81, 12.69], [2.73, 11.39, 12.69], [4.07, 7.0, 13.99], [4.11, 9.67, 14.54], [2.71, 11.69, 15.56], [2.71, 7.92, 16.1], [4.06, 9.93, 17.16], [4.06, 12.51, 17.69], [2.71, 8.19, 18.74], [2.71, 10.79, 19.28], [4.06, 6.48, 20.34], [4.06, 9.06, 20.84], [2.7, 11.05, 21.93], [2.7, 7.3, 22.45], [-2.75, 8.73, 12.69]], "top_of_the_easiest_route_A": [[-2.7, 10.18, 0.0], [-2.7, 7.59, 0.0], [-1.35, 12.03, 1.31], [-1.35, 9.3, 1.95], [-1.35, 9.3, 23.44], [-1.35, 12.03, 24.08], [0.0, 3.85, 0.0], [0.0, 1.26, 0.0], [1.35, 5.7, 1.31], [1.35, 2.97, 1.95], [1.35, 2.97, 23.44], [1.35, 5.7, 24.08], [0.0, 10.18, 0.0], [0.0, 7.59, 0.0], [1.35, 12.03, 1.31], [1.35, 9.3, 1.95], [1.35, 9.3, 23.44], [1.35, 12.03, 24.08], [2.7, 10.18, 0.0], [2.7, 7.59, 0.0], [4.06, 12.03, 1.31], [4.06, 9.3, 1.95], [4.06, 9.3, 23.44], [4.06, 12.03, 24.08], [-2.7, 7.3, 2.94], [-2.7, 11.05, 3.45], [-1.35, 9.06, 4.54], [-1.35, 6.46, 5.05], [-2.72, 10.79, 6.08], [-2.7, 8.19, 6.64], [-1.34, 12.52, 7.73], [-1.35, 9.93, 8.12], [-2.73, 7.92, 9.29], [-2.74, 11.6, 9.82], [-1.41, 7.0, 11.42], [-3.24, 9.34, 11.69], [-2.71, 11.49, 12.91], [-1.37, 7.0, 14.0], [-1.43, 9.66, 14.56], [-2.72, 11.68, 15.58], [-2.71, 7.95, 16.1], [-1.36, 9.94, 17.17], [-1.35, 12.53, 17.7], [-2.71, 8.2, 18.75], [-2.71, 10.79, 19.28], [-1.36, 6.48, 20.35], [-1.36, 9.07, 20.85], [-2.71, 11.06, 21.93], [-2.71, 7.3, 22.46], [-0.0, 0.97, 2.93], [0.0, 4.72, 3.45], [1.35, 2.72, 4.54], [1.36, 0.13, 5.04], [0.01, 4.45, 6.1], [0.01, 1.85, 6.64], [1.36, 6.15, 7.72], [1.36, 3.6, 8.22], [0.01, 1.63, 9.3], [0.03, 5.31, 9.84], [1.36, 0.57, 11.43], [-0.08, 2.49, 12.62], [0.01, 5.08, 12.71], [1.37, 0.68, 14.01], [1.39, 3.34, 14.51], [-0.01, 5.36, 15.58], [0.0, 1.62, 16.12], [1.35, 3.61, 17.17], [1.34, 6.19, 17.69], [-0.0, 1.88, 18.76], [0.0, 4.47, 19.29], [1.35, 0.14, 20.35], [1.35, 2.74, 20.84], [0.0, 4.72, 21.93], [-0.0, 0.97, 22.46], [0.0, 7.3, 2.93], [0.0, 11.05, 3.45], [1.36, 9.06, 4.54], [1.36, 6.47, 5.04], [0.01, 10.79, 6.07], [0.01, 8.18, 6.63], [1.38, 12.52, 7.68], [1.36, 9.91, 8.16], [0.04, 7.87, 9.25], [0.05, 11.72, 9.78], [1.42, 9.68, 10.72], [1.37, 6.91, 11.41], [-0.01, 8.84, 12.67], [-0.0, 11.46, 12.81], [1.33, 7.02, 14.02], [1.35, 9.7, 14.65], [-0.01, 11.69, 15.57], [-0.01, 7.94, 16.12], [1.34, 9.94, 17.21], [1.34, 12.53, 17.71], [-0.01, 8.21, 18.76], [-0.01, 10.8, 19.29], [1.35, 6.48, 20.35], [1.35, 9.07, 20.85], [-0.0, 11.06, 21.94], [-0.0, 7.3, 22.46], [2.71, 7.3, 2.93], [2.71, 11.06, 3.45], [4.06, 9.06, 4.54], [4.06, 6.46, 5.05], [2.71, 10.78, 6.08], [2.71, 8.18, 6.64], [4.07, 12.52, 7.72], [4.06, 9.9, 8.17], [2.7, 7.89, 9.27], [2.69, 11.69, 9.79], [4.03, 9.7, 10.73], [4.03, 6.92, 11.41], [2.64, 8.82, 12.69], [2.7, 11.42, 12.73], [4.07, 7.06, 14.03], [4.04, 9.7, 14.62], [2.7, 11.7, 15.6], [2.7, 7.94, 16.15], [4.06, 9.94, 17.21], [4.05, 12.53, 17.7], [2.7, 8.2, 18.76], [2.7, 10.8, 19.3], [4.05, 6.48, 20.35], [4.06, 9.07, 20.85], [2.7, 11.05, 21.93], [2.7, 7.31, 22.46], [-1.14, 9.71, 10.61]]}, "notes_on_the_results": {"doubts": ["For Ge as an interstitial, or on a site beside an interstitial Ru atom, at the boundary: its highest hop along [10-1-1] moves 5 atoms at once, by 7.3 Å in all, in a cell only 8.3 Å wide, so its barrier may depend on that width."]}, "run_times": ["search for forms and paths on the learned potential PET-MAD, 25 runs (95 to 129 atoms): 2 to 2,339 s each on 8 vCPUs (AMD EPYC, Intel Xeon).", "search for forms and paths on the learned potential PET-MAD, 2 runs (127 to 129 atoms): 1,487 to 5,950 s each on 16 vCPUs (AMD EPYC).", "force constants on the learned potential PET-MAD, from which DFT's optimiser starts, 18 runs (127 to 129 atoms): 32 to 143 s each on 8 vCPUs (AMD EPYC, Intel Xeon).", "r²SCAN relaxations of forms, paths and saddles in the DFT code, 25 runs (127 to 129 atoms): 12 to 182 s each on one H100.", "r²SCAN single point, with a search for lower electronic states, in the DFT code, 19 runs (127 to 129 atoms): 40 to 59 s each on one H100.", "PBEsol stresses of the perfect crystal, for its lattice, in the DFT code (2 atoms): 13 s on 16 vCPUs (AMD EPYC).", "PBEsol single point, with a search for lower electronic states, in the DFT code, 7 runs (127 to 129 atoms): 20 to 28 s each on one H100.", "RPBE stresses of the perfect crystal, for its lattice, in the DFT code (2 atoms): 13 s on 16 vCPUs (AMD EPYC).", "RPBE single point, with a search for lower electronic states, in the DFT code, 7 runs (127 to 129 atoms): 21 to 30 s each on one H100.", "r²SCAN single point, with a search for lower electronic states, in the DFT code (128 atoms): 682 s on 16 vCPUs (AMD EPYC).", "PBEsol single point, with a search for lower electronic states, in the DFT code (128 atoms): 284 s on 16 vCPUs (AMD EPYC).", "RPBE single point, with a search for lower electronic states, in the DFT code (128 atoms): 331 s on 16 vCPUs (AMD EPYC).", "r²SCAN relaxations of forms, paths and saddles in the DFT code, 6 runs (95 to 96 atoms): 210 to 723 s each on 8 vCPUs (AMD EPYC 9755, Intel Xeon).", "r²SCAN single point, with a search for lower electronic states, in the DFT code, 6 runs (95 to 96 atoms): 676 to 1,104 s each on 8 vCPUs (AMD EPYC, AMD EPYC 9755, Intel Xeon).", "PBEsol single point, with a search for lower electronic states, in the DFT code, 4 runs (95 to 96 atoms): 238 to 536 s each on 8 vCPUs (AMD EPYC, AMD EPYC 9755).", "RPBE single point, with a search for lower electronic states, in the DFT code, 4 runs (95 to 96 atoms): 251 to 776 s each on 8 vCPUs (AMD EPYC, AMD EPYC 9755)."]}